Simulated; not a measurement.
{"series": "Adsorption of single atoms on Mo(110), with half a layer of O in threefold hollows (2×1), beyond DFT", "what_changes": "the element", "about": "These values are gathered from the members' own records, and the series may have further members that aren't given here. A pair of members is compared in the methods that have both. The methods disagree on it if two put it in opposite orders, each by more than any stated margin, and it's otherwise too close to tell if one is within that margin. Signs are counted likewise. A percentage is null where the mean size is within the margin. Agreement between methods doesn't show that they're right.", "quantities": [{"quantity": "adsorption energy, in eV", "methods_and_checks": ["Plane-wave PAW DFT, with one adsorbate in a periodic slab's cell. A learned potential proposed the poses, r²SCAN+rVV10 relaxed the best, and the other functionals took its lowest structure, which they relaxed again on metals and left as it was elsewhere, so another form may be lower in them. Each value is for the lowest structure found in which the adsorbate stays whole, counted from the clean slab and the free adsorbate, and is negative for binding. A member that reacted in every start, or in effect in its lowest structure, is missing. Reactions weren't searched for and no barrier was calculated, so a member with no remark on a lower product may be only metastable too. Members can also differ in their cell, as each one's coverage shows, and unlike surfaces in their slab's thickness and in how fully they're ended. The methods beyond DFT are single points on r²SCAN+rVV10's structures. The RPA takes the whole slab and PBEsol's orbitals, and rSE adds renormalised single excitations. A CCSD(T)-corrected value is RPA+rSE's on the slab, or failing that r²SCAN+rVV10's, plus CCSD(T)'s difference from it on a capped cluster."], "members": [{"member": "H", "note": "0.9 per nm²; H bonded to the surface's Mo at 1.87 Å; in r²SCAN+rVV10 its class is unchecked against measurements; in RPA its class is unchecked against measurements", "RPA": -2.69, "r²SCAN+rVV10": -2.8, "rev-vdW-DF2": -2.82, "vdW-DF2": -2.6, "RPBE": -2.55}, {"member": "N", "note": "0.9 per nm²; N bonded to the surface's Mo at 1.95 Å; in r²SCAN+rVV10 its class is unchecked against measurements; in RPA its class is unchecked against measurements", "RPA": -5.66, "r²SCAN+rVV10": -5.98, "rev-vdW-DF2": -6.28, "vdW-DF2": -5.8, "RPBE": -5.75}, {"member": "F", "note": "0.9 per nm²; F bonded to the surface's Mo at 2.10 Å; in r²SCAN+rVV10 its class is unchecked against measurements; in RPA its class is unchecked against measurements", "RPA": -4.13, "r²SCAN+rVV10": -4.9, "rev-vdW-DF2": -4.92, "vdW-DF2": -4.62, "RPBE": -4.37}, {"member": "Cl", "note": "0.9 per nm²; Cl bonded to the surface's Mo at 2.47 Å; in r²SCAN+rVV10 its class is unchecked against measurements; in RPA its class is unchecked against measurements", "RPA": -3.39, "r²SCAN+rVV10": -3.97, "rev-vdW-DF2": -3.83, "vdW-DF2": -3.25, "RPBE": -3.22}], "agreement": {"margin": 0.05, "all methods": {"on_each_member's_sign": {"agree": 4, "disagree": 0}, "on_each_pair's_order": {"agree": 6, "disagree": 0}}, "r²SCAN+rVV10 against RPA": {"on_each_member's_sign": {"agree": 4, "disagree": 0}, "on_each_pair's_order": {"agree": 6, "disagree": 0}, "mean_difference": -0.445, "mean_absolute_difference_as_percent_of_the_mean_size": 11.2, "mean_absolute_difference_in_changes_between_members_as_percent_of_their_mean_size": 23.2}, "rev-vdW-DF2 against RPA": {"on_each_member's_sign": {"agree": 4, "disagree": 0}, "on_each_pair's_order": {"agree": 6, "disagree": 0}, "mean_difference": -0.495, "mean_absolute_difference_as_percent_of_the_mean_size": 12.5, "mean_absolute_difference_in_changes_between_members_as_percent_of_their_mean_size": 22.4}, "vdW-DF2 against RPA": {"on_each_member's_sign": {"agree": 4, "disagree": 0}, "on_each_pair's_order": {"agree": 6, "disagree": 0}, "mean_difference": -0.1, "mean_absolute_difference_as_percent_of_the_mean_size": 5.4, "mean_absolute_difference_in_changes_between_members_as_percent_of_their_mean_size": 22.0}, "RPBE against RPA": {"on_each_member's_sign": {"agree": 4, "disagree": 0}, "on_each_pair's_order": {"agree": 6, "disagree": 0}, "mean_difference": -0.005, "mean_absolute_difference_as_percent_of_the_mean_size": 4.0, "mean_absolute_difference_in_changes_between_members_as_percent_of_their_mean_size": 15.1}}}]}